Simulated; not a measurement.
{"film": "amorphous In–Ga–Zn oxide (In:Ga:Zn = 2:1:2)", "defect": "an added H₂ molecule", "series": "H₂ molecules in amorphous In–Ga–Zn oxide (In:Ga:Zn = 2:1:2), from site to site", "method": "Plane-wave PAW DFT in our DFT code, at the one k-point (¼, ¼, ¼) and at the film's own fixed lattice. r²SCAN found the structures, with the middle of a smooth cutoff at 330 eV in the searches and then at 540 eV. HSE06, DD-PBE0 and HISS are single points at those structures, at 510 eV. DD-PBE0 has 1/ε∞ = 0.265 of exact exchange, by the film's calculated ε∞, and HISS is a double range-separated hybrid. An even number of electrons was relaxed without spin, and then tested for a lower magnetic state in r²SCAN, but in the hybrids only at saddles with a narrow gap. \"HSE06, relaxed\" is no single point, but has each structure converged again in HSE06. At each charge DFT relaxed starting structures about the site, and for a full shell that stayed there a learned potential proposed more. The lowest form at the site was taken, which needn't be the lowest in the cell. Where hops were searched, it then settled, step by step, into any lower minimum that it reaches with its electrons kept, either over less than 0.2 eV or, if that minimum is no hop away, by a way no higher than its lowest hop. Values are for the settled form unless they say otherwise. Only intact H₂ was searched, and a split pair may lie lower. Its turning is treated as a harmonic vibration, which is crude in a wide void. A hop moves an O or H by over 1.5 Å to another site, or changes what an H is bonded to. It keeps any trapped electrons at every minimum and saddle on its way, and in r²SCAN has a barrier back of at least 0.15 eV. Its barrier is r²SCAN's highest saddle over the start, with no zero-point energy or correction for images. Where it has several, those within 0.1 eV of that one were tested too, and some lower ones, as where its prefactor is large. Its rate adds the waiting time over any of them that lengthens the wait by a quarter or more in some method. An untested one may still be the slowest. A rate is along that one way, and counts no time in any minimum but the start. A hop's end may fall further. A single hop may be undone, so these aren't the activation energies of diffusion. Climbing-image nudged elastic bands (NEBs) ran towards the likeliest neighbouring minima. A saddle was sought at each hump, and any that converged was relaxed down both sides, until saddles, or NEBs with no hump, joined the two ends, or a few rounds had run. The lowest hops found are given, with each sort of end in turn. Rates are from harmonic transition-state theory with quantum modes and no thermal expansion, times Skodje and Truhlar's tunnelling factor for a parabolic barrier. A prefactor is one saddle's rate divided by exp(−barrier/kT), so it includes the zero-point energy, which the barrier leaves out. Every method's rate has r²SCAN's prefactor, in which any other mode within 15 cm⁻¹ of zero counts as 15. The modes are the whole cell's, at the lower cutoff. Structures and charges are r²SCAN's. In, Ga and Zn count as bonded to O within 2.65, 2.35 and 2.5 Å, and to H within 2.45, 2.2 and 2.25. A bond to O is broken or made if it passes that by 0.15 Å on both sides. Coordinates are in Å from the O, the vacant site, the H or the middle of two H.", "film's_making": "The film is modelled by 7 cubic, periodic and stoichiometric cells of 161 atoms, with no surface and no hydrogen of their own. A learned potential cooled each from a melt, at 10 K/ps from 1,900 to 700 K, at no pressure. 1 more of this film's cells was dropped for beginning to crystallise. r²SCAN relaxed the cells to zero pressure, though a cube keeps a shear stress of about 1 GPa, and aged them: it put a vacancy (neutral, and +2) or a proton at each O, or a hydride beside each metal atom, relaxed, undid that and relaxed again, and kept any form that was over 0.04 eV lower with no O–O or metal–metal bond. A wider search can still find lower ones. A sputtered or ALD film isn't made so, and its structure may differ.", "known_errors": "At 34 sites r²SCAN's search was repeated with twice the effort and another seed. Of their 50 lowest barriers, 37 stayed within 0.05 eV. The rest moved by a median of 24%, and three several-fold, mostly as the defect began in another form. At the full cutoff and with opposite finite differences, 12 hops' r²SCAN prefactors moved by 0.08 of a decade (root mean square; 20%), but the harmonic approximation itself wasn't tested. Converged again in cells eight times as large, in r²SCAN at the lower cutoff, 61 barriers moved by 0.10 eV (root mean square; 12% of their mean), and most where the defect rearranges the film widely. Nine more had saddles whose filled level lay over r²SCAN's conduction edge or within 0.3 eV of it, and at least four of those ionised. Even with their electrons kept at the defect, the nine fell by 25% on average (17% in HSE06 at those structures), and two by over 75%. At the same structures, 31 r²SCAN barriers differed in VASP by 0.05 eV (root mean square; 6%). Against the RPA at the same structures, 36 barriers of defects with H were on average 12% lower in r²SCAN, and 7 to 8% in HSE06 and DD-PBE0, while HISS's scattered by 12%. For 24 of bare vacancies, the root mean square difference was 5% in HSE06 and DD-PBE0, 10% in r²SCAN and 14% in HISS.", "lab_check": "We found no measured barrier or rate that is known to be this defect's, so these values are unchecked. Models of films' anneals and transistors' drift that were built on like calculations have missed their tests against measurements.", "cell": {"atoms": "In28 Ga14 Zn28 O91", "side_Å": 12.82, "film's_density_g/cm³": 6.03}, "site": "cell 6, site 149, an O that was chosen beside its cell's widest void", "charges": [{"charge": "0", "start": {"hydrogen_is": "one H on metal and a hydroxyl", "hydrogen": [{"nearest_O_Å": 0.981, "next_O_Å": 2.99, "between_those_O_Å": 3.13, "nearest_O's_metals": "In at 2.16 Å (5 O), In at 2.22 Å (5 O), Zn at 2.33 Å (5 O)", "other_H_Å": 1.684, "Bader_charge_e": 0.59}, {"nearest_O_Å": 2.607, "its_metals": "Zn at 1.58 Å (4 O)", "other_H_Å": 1.684, "Bader_charge_e": -0.41}]}, "search": "99 relaxations at neighbouring places, 40 NEBs and 48 saddles", "ionising": "It can give electrons to the conduction band, as it becomes two hydroxyls. In r²SCAN the lowest such way found has its top 1.32 eV over the start. That is only an upper bound, and has no rate, since the band lies well over its true edge at this k-point.", "hops": [{"hop": "the proton moves to another O", "saddles_on_the_way": 3, "places_move,_whichever_atoms_take_them,_by_Å": {"the hydroxyl's O": 4.81, "the proton": 3.06, "the hydride": 0.71}, "film's_change": {"furthest_move": "O by 0.56 Å", "move_over_0.5_Å": "2 O and 1 In", "bonds_broken": "1 In–O", "bonds_made": "1 Ga–O"}, "saddle": {"its_unstable_mode_moves_most": "H", "hydrogen": [{"nearest_O_Å": 2.337, "its_metals": "Zn at 1.75 Å (3 O)", "other_H_Å": 0.879, "Bader_charge_e": -0.27}, {"nearest_O_Å": 1.462, "its_metals": "Zn at 1.95 Å (3 O)", "other_H_Å": 0.879, "Bader_charge_e": 0.3}], "atoms_within_3.5_Å_of_the_moving_H_xyz": "H 0.00 0.00 0.00; H 0.04 -0.52 -0.71; O 0.03 0.96 1.10; Zn 1.74 -0.10 -0.87; Zn 0.95 2.42 0.20; Zn -1.60 1.99 1.66; In 0.68 0.29 3.00; O 2.69 1.52 -0.27; O 2.69 -1.59 -0.15; O 1.93 0.69 -2.65; O -0.15 -1.70 3.03", "imaginary_wavenumber_cm⁻¹": 485}, "end": {"hydrogen_is": "one H on metal and a hydroxyl", "hydrogen": [{"nearest_O_Å": 2.478, "its_metals": "Zn at 1.57 Å (3 O)", "other_H_Å": 1.523, "Bader_charge_e": -0.39}, {"nearest_O_Å": 0.995, "next_O_Å": 3.15, "between_those_O_Å": 3.09, "nearest_O's_metals": "Zn at 2.00 Å (4 O), Zn at 2.06 Å (4 O), In at 2.19 Å (6 O)", "other_H_Å": 1.523, "Bader_charge_e": 0.59}]}, "end_over_the_start_eV": {"r²SCAN": 0.25, "HSE06": 0.22, "DD-PBE0": 0.21, "HISS": 0.14, "HSE06, relaxed": 0.22}, "barrier_eV": {"r²SCAN": 0.64, "HSE06": 0.65, "DD-PBE0": 0.65, "HISS": 0.63, "HSE06, relaxed": 0.66}, "barrier's_range_across_methods": {"eV": 0.03, "percent_of_their_mean": 4}, "zero-point_change_eV": -0.05, "rates": {"100 °C": {"prefactor_THz": 13.0, "log10_of_the_rate_per_second": {"r²SCAN": 4.4, "HSE06": 4.3, "DD-PBE0": 4.3, "HISS": 4.6, "HSE06, relaxed": 4.2}, "range_in_decades": 0.4, "H's_rate_over_D's": 2.3}, "250 °C": {"prefactor_THz": 7.5, "log10_of_the_rate_per_second": {"r²SCAN": 6.7, "HSE06": 6.6, "DD-PBE0": 6.6, "HISS": 6.8, "HSE06, relaxed": 6.5}, "range_in_decades": 0.3, "H's_rate_over_D's": 2.0}, "400 °C": {"prefactor_THz": 5.6, "log10_of_the_rate_per_second": {"r²SCAN": 7.9, "HSE06": 7.9, "DD-PBE0": 7.9, "HISS": 8.0, "HSE06, relaxed": 7.8}, "range_in_decades": 0.2, "H's_rate_over_D's": 1.8}}}, {"hop": "from one H on metal and a hydroxyl to H₂", "saddles_on_the_way": 3, "H_moves_Å": [4.19, 3.4], "film's_change": {"furthest_move": "O by 0.58 Å", "move_over_0.5_Å": "2 O and 1 In", "bonds_broken": "2 In–O", "bonds_made": "1 In–O"}, "saddle": {"its_unstable_mode_moves_most": "H", "hydrogen": [{"nearest_O_Å": 2.351, "its_metals": "In at 2.43 Å (4 O)", "other_H_Å": 0.746, "Bader_charge_e": -0.06}, {"nearest_O_Å": 2.292, "its_metals": "In at 2.42 Å (4 O)", "other_H_Å": 0.746, "Bader_charge_e": 0.04}], "atoms_within_3.5_Å_of_the_moving_H_xyz": "H 0.00 0.00 0.00; H 0.64 -0.33 -0.19; Zn 0.18 1.75 1.44; O 1.02 0.18 2.11; O -0.32 -0.86 -2.20; In 0.36 1.05 -2.16; O 0.44 2.33 -0.53; Ga 0.33 -1.52 1.89; Zn -1.01 -2.08 -0.83; O -1.23 -1.91 1.08; O 1.67 -2.21 0.73", "imaginary_wavenumber_cm⁻¹": 275}, "end": {"hydrogen_is": "H₂", "hydrogen": [{"nearest_O_Å": 2.21, "other_H_Å": 0.754, "Bader_charge_e": -0.02}, {"nearest_O_Å": 1.988, "its_metals": "In at 2.39 Å (4 O)", "other_H_Å": 0.754, "Bader_charge_e": 0.0}]}, "end_over_the_start_eV": {"r²SCAN": 0.98, "HSE06": 0.98, "DD-PBE0": 0.97, "HISS": 0.89, "HSE06, relaxed": 0.99}, "barrier_eV": {"r²SCAN": 1.24, "HSE06": 1.26, "DD-PBE0": 1.25, "HISS": 1.21, "HSE06, relaxed": 1.27}, "barrier's_range_across_methods": {"eV": 0.06, "percent_of_their_mean": 5}, "zero-point_change_eV": -0.03, "rates": {"100 °C": {"prefactor_THz": 6.5, "log10_of_the_rate_per_second": {"r²SCAN": -3.9, "HSE06": -4.2, "DD-PBE0": -4.1, "HISS": -3.6, "HSE06, relaxed": -4.3}, "range_in_decades": 0.8, "H's_rate_over_D's": 1.5}, "250 °C": {"prefactor_THz": 5.9, "log10_of_the_rate_per_second": {"r²SCAN": 0.8, "HSE06": 0.6, "DD-PBE0": 0.7, "HISS": 1.1, "HSE06, relaxed": 0.5}, "range_in_decades": 0.6, "H's_rate_over_D's": 1.4}, "400 °C": {"prefactor_THz": 5.8, "log10_of_the_rate_per_second": {"r²SCAN": 3.5, "HSE06": 3.3, "DD-PBE0": 3.4, "HISS": 3.7, "HSE06, relaxed": 3.3}, "range_in_decades": 0.4, "H's_rate_over_D's": 1.3}}}, {"hop": "from one H on metal and a hydroxyl to two hydroxyls", "saddles_on_the_way": 4, "H_moves_Å": [3.12, 2.25], "film's_change": {"furthest_move": "In by 2.87 Å", "move_over_0.5_Å": "1 In and 1 O", "bonds_broken": "3 In–O", "bonds_made": "1 In–O"}, "saddle": {"its_unstable_mode_moves_most": "H", "hydrogen": [{"nearest_O_Å": 1.479, "its_metals": "In at 1.74 Å (3 O), Zn at 2.17 Å (4 O)", "other_H_Å": 1.791, "Bader_charge_e": -0.07}, {"nearest_O_Å": 0.981, "next_O_Å": 2.85, "between_those_O_Å": 3.15, "nearest_O's_metals": "Ga at 1.87 Å (4 O), Zn at 2.09 Å (4 O), Zn at 2.27 Å (4 O)", "other_H_Å": 1.791, "Bader_charge_e": 0.57}], "atoms_within_3.5_Å_of_the_moving_H_xyz": "H 0.00 0.00 0.00; O 0.26 -1.16 -0.88; In -1.15 1.29 -0.22; H 1.00 0.50 1.40; Zn 2.04 -0.52 -0.52; O 1.64 -0.23 1.51; O -1.49 -1.90 1.53; O -2.19 0.34 -1.94; In -0.41 -0.73 -2.84; In -0.97 -2.81 -0.26; Zn 0.13 -1.56 2.56; O -2.83 0.90 0.85; O 0.36 1.19 -3.04; O -0.74 3.19 -0.83; O 2.91 0.76 -1.62", "imaginary_wavenumber_cm⁻¹": 1033}, "end": {"hydrogen_is": "two hydroxyls", "hydrogen": [{"nearest_O_Å": 0.976, "next_O_Å": 2.29, "between_those_O_Å": 2.75, "nearest_O's_metals": "Zn at 1.95 Å (4 O), In at 2.19 Å (6 O), In at 2.31 Å (6 O)", "other_H_Å": 2.789, "Bader_charge_e": 0.62}, {"nearest_O_Å": 0.98, "next_O_Å": 2.81, "between_those_O_Å": 3.11, "nearest_O's_metals": "Ga at 1.90 Å (4 O), Zn at 2.05 Å (4 O), Zn at 2.22 Å (4 O)", "other_H_Å": 2.789, "Bader_charge_e": 0.56}], "trapped_electrons": {"of_the_highest_filled_level": "In with 3 O has 23% (and gains 0.85 e), Zn with 4 O has 10% (and gains 0.21 e)", "closest_of_those_metals": "In–Zn at 2.85 Å, against 5.27 in the perfect film"}}, "end_over_the_start_eV": {"r²SCAN": 0.79, "HSE06": 0.76, "DD-PBE0": 0.8, "HISS": 1.05}, "barrier_eV": {"r²SCAN": 2.96, "HSE06": 3.0, "DD-PBE0": 3.03, "HISS": 3.23, "HSE06, relaxed": 3.01}, "barrier's_range_across_methods": {"eV": 0.27, "percent_of_their_mean": 9}, "zero-point_change_eV": -0.05, "rates": {"100 °C": {"prefactor_THz": 600.0, "log10_of_the_rate_per_second": {"HSE06": -25.8, "DD-PBE0": -26.1, "HISS": -28.8, "HSE06, relaxed": -25.8}, "range_in_decades": 3.0, "H's_rate_over_D's": 2.2}, "250 °C": {"prefactor_THz": 340.0, "log10_of_the_rate_per_second": {"HSE06": -14.4, "DD-PBE0": -14.6, "HISS": -16.5, "HSE06, relaxed": -14.4}, "range_in_decades": 2.2, "H's_rate_over_D's": 1.7}, "400 °C": {"prefactor_THz": 280.0, "log10_of_the_rate_per_second": {"HSE06": -8.0, "DD-PBE0": -8.2, "HISS": -9.7, "HSE06, relaxed": -8.1}, "range_in_decades": 1.7, "H's_rate_over_D's": 1.6}}, "notes": ["At the saddle, in r²SCAN, the highest filled level lies over the conduction edge or within 0.3 eV of it, so in a larger cell the band may take its electrons.", "At the end, relaxing in HSE06 led to another structure, with a move of 0.5 Å, so that has no value."]}]}], "note_on_the_runs": "A run of rough relaxations has up to four, with the time of all and the steps of the longest.", "run_times": ["rough r²SCAN relaxations of a search, in our DFT code, 27 runs (163 atoms): 76 to 547 s each on 8 vCPUs (AMD EPYC, Intel Xeon).", "rough r²SCAN bands, with their saddles and descents, in our DFT code, 40 runs (163 atoms): 117 to 2,969 s each on 8 vCPUs (AMD EPYC, Intel Xeon).", "r²SCAN saddle search and single point, in our DFT code, 4 runs (163 atoms): 250 to 428 s each on 8 vCPUs (AMD EPYC).", "single points in HSE06, DD-PBE0, HISS, with the search for lower states, in our DFT code, 6 runs (163 atoms): 36 to 127 s each on one H200.", "HSE06 saddle search and single point, in our DFT code, 3 runs (163 atoms): 34 to 41 s each on one H200.", "r²SCAN relaxation and single point, in our DFT code, 3 runs (163 atoms): 214 to 261 s each on 8 vCPUs (AMD EPYC).", "HSE06 relaxation and single point, in our DFT code, 3 runs (163 atoms): 21 to 32 s each on one H200.", "the whole cell's rough r²SCAN force constants, by finite differences, in our DFT code, 4 runs (163 atoms): 162 to 173 s each on one H200."]}